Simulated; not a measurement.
{"material": "Pmc2₁ AlInN₂(010) [wurtzite (10-10)] on Fm-3m Cs₂GeF₆(111)", "family": "junctions of semiconductors and insulators", "design": {"substrate": "Cs2GeF6", "film": "AlInN2", "fit": 1}, "method": "One abrupt interface between two stoichiometric slabs in vacuum, at 0 K, with the film strained to the substrate. Indices are on the axes of each space group's standard setting. Each crystal was relaxed beforehand in r²SCAN+rVV10 in VASP. The learned potential PET-MAD ranked its faces and endings, and with D3 chose the arrangement, and but for magnetic metals and some other magnets set the film's thinning and inner displacements and each slab's far face, which DFT holds as they are. r²SCAN+rVV10 in our DFT code (PAW, 480 eV, dipole correction) relaxed up to 6 Å on each side of the interface, and the same atoms of each slab alone, for up to three pairs of endings. The values are those of the pair with the highest work of separation less the cost of its two cuts, which is the potential's less what the bare slabs gain in DFT. Band edges are those of the unstrained bulk crystals in HSE06, plus any spin–orbit shift from r²SCAN in VASP, lined up by the atoms' potentials in each slab's middle, and followed to the interface along any field there.", "check_against_measurements": {"summary": "The valence offsets were compared with published measurements on 103 pairs, whatever face was measured, and the conduction offsets on 40, many of them derived from measured gaps. They were 0.91 and 0.93 eV off (root mean square). Half of the valence offsets were within 0.38 eV, but 19 missed by over 1 eV, and the worst by 3.9 eV. Sorted afterwards, those with a face that is said to be made neutral by a partly filled plane, or with a warning of a field, did no better than predicting no change, and those with a gap of over 6 eV were about 1.2 eV off. The work and the dipole are unchecked. About a fifth of the library was added after this comparison: most of its magnets, ordered alloys and semimetals, every crystal of over 24 atoms, and those with Pr, Nd or a noble gas.", "properties": {"valence offset": {"bar": "missed, with a mean error in a change of 0.92 eV, against a bar of 0.35 and 1.76 for predicting no change", "least_change_taken_as_resolved": "0.95 eV"}, "conduction offset": {"bar": "missed, with a mean error in a change of 0.70 eV, against a bar of 0.35 and 1.42 for predicting no change", "least_change_taken_as_resolved": "0.95 eV"}}}, "known_limit": "Our DFT code often warns that a k-mesh, which is shifted off Γ, lacks the crystal's symmetry. For 107 bulk crystals with that warning, the HSE06 gaps were within 0.1 eV of VASP's. Its effect on the slabs is untested.", "warnings": ["Under this face, AlInN₂'s ordered cell has planes with unlike shares of In and Al, where a random alloy's are alike. So its bare levels and the values belong to this ordering and ending, and needn't be the alloy's.", "AlInN₂ is a small ordered cell, which stands for a crystal whose mixed atoms are usually disordered. Its gap and band edges may differ from a random one's by a few tenths of an eV.", "Nothing tests how far the two crystals would react in time, or whether this interface could be grown. Other faces, endings or oxygen contents can give very different values."], "substrate": {"formula": "Cs2GeF6", "space_group": "Fm-3m", "lattice_lengths_A": [8.836, 8.836, 8.836], "face": "(111)", "cells_in_the_ending": 1, "outer_planes_before_relaxing": "CsF₃, Ge at 1.3 Å, CsF₃ at 2.4 Å", "on_the_relaxed_bare_face": "each element's outermost atom lies at a depth of 0.0 Å for Cs, 0.2 Å for F and 1.2 Å for Ge", "hse06_gap_eV": 8.79, "r2scan_rvv10_gap_without_spin_orbit_coupling_eV": 7.32, "spin_orbit_coupling_included": true, "bare_ionisation_energy_eV": 9.48, "bare_electron_affinity_eV": 0.69}, "film": {"formula": "AlInN2", "space_group": "Pmc2_1", "lattice_lengths_A": [3.288, 5.762, 5.368], "face": "(010)", "cells_in_the_ending": 1, "outer_planes_before_relaxing": "InN, AlN at 1.0 Å, AlN at 2.7 Å", "on_the_relaxed_bare_face": "each element's outermost atom lies at a depth of 0.0 Å for N, 0.2 Å for In and 0.9 Å for Al", "note": "The lattice lengths are the unstrained crystal's, and the bare levels the strained film's.", "hse06_gap_eV": 2.51, "r2scan_rvv10_gap_without_spin_orbit_coupling_eV": 1.75, "spin_orbit_coupling_included": true, "bare_ionisation_energy_eV": 6.06, "bare_electron_affinity_eV": 3.54}, "fit": "2 cells of AlInN₂(010) on 1 of Cs₂GeF₆(111), with [101] along [10-1], in 33.8 Å² and 100 atoms; the film is strained by +0.8% and −5.0% in the plane and +1.7% along its normal", "values": {"valence_offset_eV": 5.26, "conduction_offset_eV": -1.02, "work_of_separation_J_per_m2": 0.62, "shortest_distance_across_A": 2.57, "interface_dipole_eV": 1.84, "alignment": "straddling (type I), with the lower conduction edge in AlInN₂ and the higher valence edge in AlInN₂"}, "standard_errors": {}, "definitions": {"valence_offset_eV": "The film's valence edge less the substrate's.", "conduction_offset_eV": "The film's conduction edge less the substrate's.", "work_of_separation_J_per_m2": "The energy to part the interface into two relaxed slabs, with the film still strained.", "shortest_distance_across_A": "The shortest distance between an atom of the substrate and one of the film.", "interface_dipole_eV": "How far joining raises the film's levels against the substrate's, from where a common vacuum level puts them."}, "search": ["the learned potential PET-MAD, with D3's dispersion, relaxed 32 placings, and has a work of separation of 0.62 J/m² for this one", "Cs₂GeF₆ ends, before relaxing and in one cell of its face, in CsF₃, Ge at 1.3 Å, CsF₃ at 2.4 Å", "AlInN₂ ends, before relaxing and in one cell of its face, in InN, AlN at 1.0 Å, AlN at 2.7 Å", "AlInN₂'s indices are on its ordered cell's axes, and its (010) is the (10-10) face of its parent wurtzite"], "other_endings": [], "bonding": "shortest distance across 2.57 Å (In–F, the film's atom first); contacts within 1.17 times their covalent radii and 0.7 Å of both atoms' shortest: N–Cs 5.9 per nm² at 3.04 Å, Al–Cs 3.0 per nm² at 3.47 Å", "structure": {"cell_A": [[6.248, 0.0, 0.0], [-3.124, 5.411, 0.0], [0.0, 0.0, 56.0]], "symbols": "Cs F F F Ge F F F Cs Cs F F F Ge F F F Cs Cs F F F Ge F F F Cs Cs F F F Ge F F F Cs In N Al N N Al N In In N Al N N Al N In In N Al N N Al N In In N Al N N Al N In In N Al N N Al N In In N Al N N Al N In In N Al N N Al N In In N Al N N Al N In", "substrate_atoms": 36, "positions_from_the_learned_potential_A": [[0.0, 3.6, 7.22], [4.96, 0.74, 7.43], [3.12, 3.92, 7.43], [1.29, 0.74, 7.43], [6.25, 0.0, 8.44], [-1.85, 4.67, 9.5], [-0.01, 1.47, 9.5], [1.85, 4.67, 9.5], [3.13, 1.81, 9.78], [0.0, 0.0, 12.34], [1.84, 2.54, 12.56], [3.12, 0.32, 12.56], [4.41, 2.54, 12.56], [3.12, 1.8, 13.61], [4.41, 1.06, 14.66], [3.12, 3.28, 14.66], [1.84, 1.06, 14.66], [0.0, 3.61, 14.89], [3.12, 1.8, 17.44], [-1.28, 4.35, 17.67], [-0.0, 2.13, 17.67], [1.28, 4.35, 17.67], [0.0, 3.61, 18.71], [1.28, 2.87, 19.76], [-0.0, 5.09, 19.76], [-1.28, 2.87, 19.76], [0.0, 0.0, 19.99], [0.03, 3.6, 22.5], [5.0, 0.74, 23.01], [3.08, 3.97, 22.81], [1.24, 0.78, 22.82], [-3.04, 5.38, 23.93], [-1.7, 4.6, 24.78], [0.13, 1.4, 25.09], [1.99, 4.62, 25.09], [3.17, 1.8, 24.91], [2.24, 0.53, 48.59], [0.49, 1.54, 48.78], [5.53, 0.43, 47.92], [3.91, 1.37, 47.65], [0.01, 0.01, 46.17], [-1.5, 4.49, 45.93], [4.45, 2.86, 45.05], [0.08, 1.77, 45.0], [2.41, 0.43, 42.98], [0.53, 1.51, 42.91], [5.53, 0.43, 41.98], [3.91, 1.37, 41.81], [0.0, 0.02, 40.3], [-1.5, 4.49, 40.13], [4.44, 2.86, 39.21], [0.07, 1.78, 39.13], [2.41, 0.43, 37.12], [0.53, 1.51, 37.05], [5.53, 0.43, 36.12], [3.91, 1.37, 35.95], [0.0, 0.02, 34.44], [-1.5, 4.49, 34.27], [4.44, 2.86, 33.35], [0.07, 1.78, 33.27], [2.41, 0.42, 31.26], [0.54, 1.51, 31.2], [5.53, 0.43, 30.3], [3.91, 1.37, 30.13], [0.0, 0.01, 28.59], [-1.49, 4.49, 28.35], [4.41, 2.87, 27.52], [-0.07, 1.85, 27.57], [3.8, 3.23, 48.59], [2.05, 4.24, 48.78], [0.84, 3.14, 47.92], [-0.78, 4.07, 47.65], [1.57, 2.72, 46.17], [3.19, 1.79, 45.93], [2.89, 0.15, 45.05], [1.64, 4.48, 45.0], [3.97, 3.13, 42.98], [2.09, 4.21, 42.91], [0.84, 3.14, 41.98], [-0.78, 4.08, 41.81], [1.56, 2.73, 40.3], [3.19, 1.78, 40.13], [2.87, 0.16, 39.21], [1.63, 4.49, 39.13], [3.97, 3.13, 37.12], [2.09, 4.21, 37.05], [0.84, 3.14, 36.12], [-0.78, 4.08, 35.95], [1.56, 2.73, 34.44], [3.19, 1.78, 34.27], [2.87, 0.16, 33.35], [1.63, 4.49, 33.27], [3.98, 3.14, 31.26], [2.1, 4.21, 31.2], [0.84, 3.14, 30.3], [-0.78, 4.08, 30.11], [1.56, 2.72, 28.58], [3.2, 1.78, 28.41], [2.86, 0.19, 27.52], [1.5, 4.57, 27.57]], "relaxed_positions_A": [[0.0, 3.6, 7.22], [4.96, 0.74, 7.43], [3.12, 3.92, 7.43], [1.29, 0.74, 7.43], [6.25, 0.0, 8.44], [-1.85, 4.67, 9.5], [-0.01, 1.47, 9.5], [1.85, 4.67, 9.5], [3.13, 1.81, 9.78], [0.0, 0.0, 12.34], [1.84, 2.54, 12.56], [3.12, 0.32, 12.56], [4.41, 2.54, 12.56], [3.12, 1.8, 13.61], [4.41, 1.06, 14.66], [3.12, 3.28, 14.66], [1.84, 1.06, 14.66], [0.0, 3.61, 14.89], [3.12, 1.8, 17.44], [-1.28, 4.35, 17.67], [0.0, 2.13, 17.67], [1.28, 4.35, 17.67], [0.0, 3.61, 18.71], [1.28, 2.87, 19.76], [0.0, 5.09, 19.76], [-1.28, 2.87, 19.76], [0.0, 0.0, 19.99], [0.02, 3.61, 22.56], [4.98, 0.74, 22.95], [3.06, 3.97, 22.77], [1.22, 0.79, 22.77], [-3.06, 5.39, 23.89], [-1.73, 4.62, 24.74], [0.11, 1.42, 25.03], [1.96, 4.63, 25.03], [3.15, 1.8, 24.92], [2.26, 0.52, 48.58], [0.51, 1.53, 48.76], [5.54, 0.42, 47.9], [3.93, 1.36, 47.63], [0.03, 0.0, 46.15], [-1.48, 4.48, 45.91], [4.47, 2.85, 45.03], [0.1, 1.76, 44.98], [2.43, 0.42, 42.97], [0.55, 1.5, 42.89], [5.55, 0.42, 41.97], [3.92, 1.36, 41.8], [0.02, 0.01, 40.29], [-1.48, 4.48, 40.11], [4.45, 2.85, 39.19], [0.09, 1.77, 39.12], [2.43, 0.42, 37.11], [0.55, 1.5, 37.03], [5.55, 0.42, 36.11], [3.92, 1.36, 35.94], [0.02, 0.01, 34.43], [-1.48, 4.48, 34.25], [4.45, 2.85, 33.33], [0.09, 1.77, 33.26], [2.43, 0.41, 31.24], [0.56, 1.5, 31.18], [5.55, 0.42, 30.28], [3.93, 1.36, 30.1], [0.02, 0.01, 28.56], [-1.48, 4.48, 28.31], [4.41, 2.86, 27.48], [-0.06, 1.85, 27.56], [3.82, 3.22, 48.58], [2.07, 4.23, 48.76], [0.86, 3.13, 47.9], [-0.76, 4.06, 47.63], [1.59, 2.71, 46.15], [3.2, 1.78, 45.91], [2.91, 0.14, 45.03], [1.66, 4.47, 44.98], [3.99, 3.12, 42.97], [2.11, 4.2, 42.89], [0.86, 3.12, 41.97], [-0.76, 4.07, 41.8], [1.58, 2.72, 40.29], [3.2, 1.77, 40.11], [2.89, 0.15, 39.19], [1.65, 4.48, 39.12], [3.99, 3.12, 37.11], [2.11, 4.2, 37.03], [0.86, 3.12, 36.11], [-0.76, 4.07, 35.94], [1.58, 2.72, 34.43], [3.2, 1.77, 34.25], [2.89, 0.15, 33.33], [1.65, 4.48, 33.26], [4.0, 3.13, 31.24], [2.12, 4.2, 31.18], [0.85, 3.13, 30.28], [-0.76, 4.06, 30.07], [1.58, 2.71, 28.55], [3.21, 1.77, 28.38], [2.86, 0.19, 27.48], [1.51, 4.57, 27.56]], "largest_force_eV_per_A": 0.043}, "run_times": ["structure search with the learned potential PET-MAD and D3 (100 atoms): 293 s on 16 vCPUs (AMD EPYC).", "r²SCAN+rVV10 potentials and edges of a bulk crystal in our DFT code, 2 runs (8 to 9 atoms): 5 s each on 16 vCPUs (AMD EPYC).", "HSE06 band edges of a bulk crystal in our DFT code, 2 runs (8 to 9 atoms): 7 to 9 s each on 16 vCPUs (AMD EPYC).", "r²SCAN+rVV10 relaxation of a slab in our DFT code, 3 runs (36 to 100 atoms): 46 to 286 s each on 16 vCPUs (Intel Xeon).", "r²SCAN+rVV10 single point of a slab in our DFT code, 3 runs (36 to 100 atoms): 22 to 67 s each on 16 vCPUs (Intel Xeon)."]}